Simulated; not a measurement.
{"material": "Pa-3 PtP₂(100) on Pnma LaYO₃(100)", "family": "junctions of semiconductors and insulators", "design": {"substrate": "LaYO3", "film": "PtP2", "fit": 1}, "method": "One abrupt interface between two stoichiometric slabs in vacuum, at 0 K, with the film strained to the substrate. Indices are on the axes of each space group's standard setting. Each crystal was relaxed beforehand in r²SCAN+rVV10 in VASP. The learned potential PET-MAD ranked its faces and endings, and with D3 chose the arrangement, and but for magnetic metals and some other magnets set the film's thinning and inner displacements and each slab's far face, which DFT holds as they are. r²SCAN+rVV10 in our DFT code (PAW, 480 eV, dipole correction) relaxed up to 6 Å on each side of the interface, and the same atoms of each slab alone, for up to three pairs of endings. The values are those of the pair with the highest work of separation less the cost of its two cuts, which is the potential's less what the bare slabs gain in DFT. Band edges are those of the unstrained bulk crystals in HSE06, plus any spin–orbit shift from r²SCAN in VASP, lined up by the atoms' potentials in each slab's middle, and followed to the interface along any field there.", "check_against_measurements": {"summary": "The valence offsets were compared with published measurements on 103 pairs, whatever face was measured, and the conduction offsets on 40, many of them derived from measured gaps. They were 0.91 and 0.93 eV off (root mean square). Half of the valence offsets were within 0.38 eV, but 19 missed by over 1 eV, and the worst by 3.9 eV. Sorted afterwards, those with a face that is said to be made neutral by a partly filled plane, or with a warning of a field, did no better than predicting no change, and those with a gap of over 6 eV were about 1.2 eV off. The work and the dipole are unchecked. About a fifth of the library was added after this comparison: most of its magnets, ordered alloys and semimetals, every crystal of over 24 atoms, and those with Pr, Nd or a noble gas.", "properties": {"valence offset": {"bar": "missed, with a mean error in a change of 0.92 eV, against a bar of 0.35 and 1.76 for predicting no change", "least_change_taken_as_resolved": "0.95 eV"}, "conduction offset": {"bar": "missed, with a mean error in a change of 0.70 eV, against a bar of 0.35 and 1.42 for predicting no change", "least_change_taken_as_resolved": "0.95 eV"}}}, "warnings": ["Nothing tests how far the two crystals would react in time, or whether this interface could be grown. Other faces, endings or oxygen contents can give very different values."], "caution": "Some of these results are doubtful; see the notes after them.", "substrate": {"formula": "LaYO3", "space_group": "Pnma", "lattice_lengths_A": [6.075, 8.487, 5.868], "face": "(100)", "cells_in_the_ending": 1, "outer_planes_before_relaxing": "O₂, LaO at 0.8 Å, Y₂ at 1.2 Å, LaO at 1.5 Å", "on_the_relaxed_bare_face": "each element's outermost atom lies at a depth of 0.0 Å for O, 0.6 Å for La and 0.8 Å for Y", "hse06_gap_eV": 6.36, "r2scan_rvv10_gap_without_spin_orbit_coupling_eV": 4.99, "spin_orbit_coupling_included": true, "bare_ionisation_energy_eV": 6.52, "bare_electron_affinity_eV": 0.17}, "film": {"formula": "PtP2", "space_group": "Pa-3", "lattice_lengths_A": [5.713, 5.713, 5.713], "face": "(100)", "cells_in_the_ending": 1, "outer_planes_before_relaxing": "P₂, Pt₂ at 0.6 Å, P₂ at 1.3 Å, P₂ at 2.9 Å", "on_the_relaxed_bare_face": "each element's outermost atom lies at a depth of 0.0 Å for P and 0.7 Å for Pt", "note": "The lattice lengths are the unstrained crystal's, and the bare levels the strained film's.", "hse06_gap_eV": 1.76, "r2scan_rvv10_gap_without_spin_orbit_coupling_eV": 1.41, "spin_orbit_coupling_included": true, "bare_ionisation_energy_eV": 6.1, "bare_electron_affinity_eV": 4.34}, "fit": "3 cells of PtP₂(100) on 2 of LaYO₃(100), with [010] along [001], in 99.6 Å² and 264 atoms; the film is strained by +2.7% and −1.0% in the plane and −0.1% along its normal", "values": {"valence_offset_eV": 2.53, "conduction_offset_eV": -2.07, "work_of_separation_J_per_m2": 1.5, "shortest_distance_across_A": 1.63, "interface_dipole_eV": 2.1, "alignment": "straddling (type I), with the lower conduction edge in PtP₂ and the higher valence edge in PtP₂"}, "standard_errors": {}, "definitions": {"valence_offset_eV": "The film's valence edge less the substrate's.", "conduction_offset_eV": "The film's conduction edge less the substrate's.", "work_of_separation_J_per_m2": "The energy to part the interface into two relaxed slabs, with the film still strained.", "shortest_distance_across_A": "The shortest distance between an atom of the substrate and one of the film.", "interface_dipole_eV": "How far joining raises the film's levels against the substrate's, from where a common vacuum level puts them."}, "search": ["the learned potential PET-MAD, with D3's dispersion, relaxed 32 placings, and has a work of separation of 1.71 J/m² for this one", "LaYO₃ ends, before relaxing and in one cell of its face, in O₂, LaO at 0.8 Å, Y₂ at 1.2 Å, LaO at 1.5 Å", "PtP₂ ends, before relaxing and in one cell of its face, in P₂, Pt₂ at 0.6 Å, P₂ at 1.3 Å, P₂ at 2.9 Å"], "other_endings": [], "bonding": "shortest distance across 1.63 Å (P–O, the film's atom first); contacts within 1.17 times their covalent radii and 0.7 Å of both atoms' shortest: P–O 2.0 per nm² at 1.63–1.64 Å, Pt–O 2.0 per nm² at 2.23–2.25 Å, P–La 3.0 per nm² at 2.87–3.35 Å, P–Y 3.0 per nm² at 2.91–3.47 Å, Pt–Y 2.0 per nm² at 3.17–3.25 Å, Pt–La 1.0 per nm² at 3.52 Å", "structure": {"cell_A": [[5.868, 0.0, 0.0], [0.0, 16.974, 0.0], [0.0, 0.0, 53.76]], "symbols": "O O O La Y Y La O O O O O O La Y Y La O O O O O O La Y Y La O O O O O O La Y Y La O O O O O O La Y Y La O O O O O O La Y Y La O O O O O O La Y Y La O O O O O O La Y Y La O O O O O O La Y Y La O O O O O O La Y Y La O O O O O O La Y Y La O O O O O O La Y Y La O O O P P Pt Pt P P P P Pt Pt P P P P Pt Pt P P P P Pt Pt P P P P Pt Pt P P P P Pt Pt P P P P Pt Pt P P P P Pt Pt P P P P Pt Pt P P P P Pt Pt P P P P Pt Pt P P P P Pt Pt P P P P Pt Pt P P P P Pt Pt P P P P Pt Pt P P P P Pt Pt P P P P Pt Pt P P P P Pt Pt P P P P Pt Pt P P P P Pt Pt P P P P Pt Pt P P P P Pt Pt P P P P Pt Pt P P P P Pt Pt P P", "substrate_atoms": 120, "positions_from_the_learned_potential_A": [[5.12, 4.11, 7.11], [5.12, 0.13, 7.11], [2.28, 2.12, 7.57], [5.82, 6.36, 7.76], [3.1, 0.1, 7.97], [3.1, 4.14, 7.97], [0.06, 2.12, 8.06], [3.57, 6.36, 8.18], [1.27, 4.88, 9.13], [1.27, 7.86, 9.13], [4.01, 3.69, 9.84], [4.01, 0.55, 9.84], [0.77, 2.12, 10.52], [2.8, 6.37, 10.6], [0.03, 0.01, 10.92], [0.03, 4.23, 10.92], [3.02, 2.12, 11.28], [5.15, 6.37, 11.22], [1.81, 4.83, 12.12], [1.81, 7.9, 12.12], [4.74, 3.66, 12.81], [4.74, 0.59, 12.81], [2.17, 2.12, 13.62], [0.09, 6.37, 13.68], [2.93, 0.0, 13.98], [2.93, 4.24, 13.98], [5.77, 2.12, 14.29], [3.7, 6.37, 14.35], [1.13, 4.83, 15.16], [1.13, 7.9, 15.16], [4.06, 3.66, 15.84], [4.06, 0.59, 15.84], [0.76, 2.12, 16.66], [2.84, 6.37, 16.72], [0.0, 0.0, 17.02], [0.0, 4.24, 17.02], [3.03, 2.12, 17.32], [5.1, 6.37, 17.39], [1.81, 4.83, 18.2], [1.81, 7.9, 18.2], [4.74, 3.66, 18.88], [4.74, 0.59, 18.88], [2.23, 2.12, 19.88], [0.03, 6.36, 20.02], [2.95, 16.95, 20.02], [2.94, 4.27, 20.01], [5.75, 2.13, 20.4], [3.58, 6.39, 20.32], [1.27, 4.76, 21.39], [1.09, 8.08, 21.22], [4.25, 3.66, 21.85], [4.24, 0.58, 21.84], [0.66, 2.12, 22.79], [2.94, 6.55, 22.69], [0.02, 16.9, 23.2], [0.04, 4.33, 23.2], [2.9, 2.12, 22.95], [5.25, 6.34, 22.63], [2.31, 4.61, 24.07], [1.87, 8.09, 24.04], [5.12, 12.59, 7.11], [5.12, 8.62, 7.11], [2.28, 10.61, 7.57], [5.82, 14.85, 7.76], [3.1, 8.58, 7.97], [3.1, 12.63, 7.97], [0.06, 10.61, 8.06], [3.57, 14.85, 8.18], [1.27, 13.36, 9.13], [1.27, 16.34, 9.13], [4.01, 12.18, 9.84], [4.01, 9.03, 9.84], [0.77, 10.61, 10.52], [2.8, 14.85, 10.6], [0.03, 8.5, 10.92], [0.03, 12.72, 10.92], [3.02, 10.61, 11.28], [5.15, 14.85, 11.22], [1.81, 13.32, 12.12], [1.81, 16.39, 12.12], [4.74, 12.14, 12.81], [4.74, 9.07, 12.81], [2.17, 10.61, 13.62], [0.09, 14.85, 13.68], [2.93, 8.49, 13.98], [2.93, 12.73, 13.98], [5.77, 10.61, 14.29], [3.7, 14.85, 14.35], [1.13, 13.32, 15.16], [1.13, 16.39, 15.16], [4.06, 12.14, 15.84], [4.06, 9.07, 15.84], [0.76, 10.61, 16.66], [2.84, 14.85, 16.72], [0.0, 8.49, 17.02], [0.0, 12.73, 17.02], [3.03, 10.61, 17.32], [5.1, 14.85, 17.39], [1.81, 13.32, 18.2], [1.81, 16.39, 18.2], [4.74, 12.14, 18.88], [4.74, 9.07, 18.88], [2.18, 10.62, 19.77], [0.06, 14.86, 19.93], [2.91, 8.49, 19.97], [2.92, 12.73, 19.96], [5.74, 10.6, 20.37], [3.64, 14.83, 20.31], [1.12, 13.2, 21.22], [1.26, 16.41, 21.38], [4.03, 12.24, 21.88], [4.0, 9.0, 21.9], [0.46, 10.61, 22.73], [2.91, 14.64, 22.65], [5.81, 8.43, 23.15], [5.82, 12.79, 23.14], [2.73, 10.66, 22.97], [5.2, 14.88, 22.83], [1.92, 13.02, 24.03], [2.3, 16.51, 24.12], [5.79, 15.9, 46.65], [1.38, 1.76, 46.65], [2.07, 16.61, 45.99], [5.11, 2.46, 46.0], [4.39, 0.24, 45.59], [2.78, 14.38, 45.59], [5.71, 14.4, 43.85], [1.46, 0.26, 43.84], [2.12, 2.47, 43.25], [5.05, 16.61, 43.25], [4.39, 1.84, 42.65], [2.79, 15.98, 42.64], [5.71, 15.99, 41.04], [1.47, 1.85, 41.04], [2.12, 16.6, 40.42], [5.05, 2.46, 40.42], [4.4, 0.24, 39.79], [2.77, 14.38, 39.79], [5.71, 14.39, 38.19], [1.47, 0.24, 38.19], [2.12, 2.46, 37.56], [5.06, 16.61, 37.56], [4.4, 1.85, 36.94], [2.77, 15.99, 36.94], [5.71, 15.99, 35.34], [1.47, 1.85, 35.34], [2.12, 16.6, 34.71], [5.05, 2.46, 34.71], [4.4, 0.24, 34.08], [2.77, 14.38, 34.09], [5.71, 14.39, 32.48], [1.47, 0.24, 32.48], [2.12, 2.46, 31.86], [5.06, 16.61, 31.86], [4.4, 1.85, 31.24], [2.77, 15.99, 31.23], [5.7, 15.99, 29.64], [1.46, 1.84, 29.64], [2.1, 16.6, 29.01], [5.05, 2.47, 29.02], [4.38, 0.26, 28.43], [2.76, 14.39, 28.35], [5.73, 14.41, 26.71], [1.4, 0.27, 26.78], [2.15, 2.44, 26.3], [5.01, 16.62, 26.22], [4.36, 1.79, 25.56], [2.78, 16.04, 25.6], [5.79, 10.24, 46.65], [1.38, 13.07, 46.65], [2.07, 10.95, 45.99], [5.11, 13.78, 46.0], [4.39, 11.56, 45.59], [2.78, 8.73, 45.59], [5.71, 8.75, 43.85], [1.46, 11.57, 43.84], [2.12, 13.78, 43.25], [5.05, 10.95, 43.25], [4.39, 13.16, 42.65], [2.79, 10.33, 42.64], [5.71, 10.34, 41.04], [1.47, 13.16, 41.04], [2.12, 10.95, 40.42], [5.05, 13.78, 40.42], [4.4, 11.56, 39.79], [2.77, 8.73, 39.79], [5.71, 8.73, 38.19], [1.47, 11.56, 38.19], [2.12, 13.78, 37.56], [5.06, 10.95, 37.56], [4.4, 13.16, 36.94], [2.77, 10.34, 36.94], [5.71, 10.34, 35.34], [1.47, 13.16, 35.34], [2.12, 10.95, 34.71], [5.05, 13.78, 34.71], [4.4, 11.56, 34.08], [2.77, 8.73, 34.09], [5.71, 8.73, 32.48], [1.47, 11.56, 32.48], [2.12, 13.78, 31.86], [5.06, 10.95, 31.86], [4.4, 13.16, 31.24], [2.77, 10.34, 31.23], [5.73, 10.32, 29.66], [1.46, 13.17, 29.62], [2.13, 10.95, 29.04], [5.07, 13.79, 29.01], [4.41, 11.58, 28.48], [2.76, 8.71, 28.4], [5.75, 8.73, 26.77], [1.52, 11.57, 26.79], [2.19, 13.78, 26.18], [5.1, 10.96, 26.33], [4.41, 13.08, 25.6], [2.95, 10.29, 25.79], [5.79, 4.59, 46.65], [1.38, 7.41, 46.65], [2.07, 5.29, 45.99], [5.11, 8.12, 46.0], [4.39, 5.9, 45.59], [2.78, 3.07, 45.59], [5.71, 3.09, 43.85], [1.46, 5.91, 43.84], [2.12, 8.12, 43.25], [5.05, 5.3, 43.25], [4.39, 7.5, 42.65], [2.79, 4.67, 42.64], [5.71, 4.68, 41.04], [1.47, 7.5, 41.04], [2.12, 5.29, 40.42], [5.05, 8.12, 40.42], [4.4, 5.9, 39.79], [2.77, 3.07, 39.79], [5.71, 3.07, 38.19], [1.47, 5.9, 38.19], [2.12, 8.12, 37.56], [5.06, 5.29, 37.56], [4.4, 7.51, 36.94], [2.77, 4.68, 36.94], [5.71, 4.68, 35.34], [1.47, 7.5, 35.34], [2.12, 5.29, 34.71], [5.05, 8.12, 34.71], [4.4, 5.9, 34.08], [2.77, 3.07, 34.09], [5.71, 3.07, 32.48], [1.47, 5.9, 32.48], [2.12, 8.12, 31.86], [5.06, 5.29, 31.86], [4.4, 7.51, 31.24], [2.77, 4.68, 31.23], [5.7, 4.68, 29.63], [1.45, 7.5, 29.64], [2.11, 5.29, 29.01], [5.06, 8.12, 29.02], [4.38, 5.91, 28.41], [2.79, 3.09, 28.46], [5.73, 3.07, 26.69], [1.43, 5.9, 26.72], [2.19, 8.14, 26.25], [5.02, 5.27, 26.19], [4.42, 7.47, 25.57], [2.8, 4.55, 25.62]], "relaxed_positions_A": [[5.12, 4.11, 7.11], [5.12, 0.13, 7.11], [2.28, 2.12, 7.57], [5.82, 6.36, 7.76], [3.1, 0.1, 7.97], [3.1, 4.14, 7.97], [0.06, 2.12, 8.06], [3.57, 6.36, 8.18], [1.27, 4.88, 9.13], [1.27, 7.86, 9.13], [4.01, 3.69, 9.84], [4.01, 0.55, 9.84], [0.77, 2.12, 10.52], [2.8, 6.37, 10.6], [0.03, 0.01, 10.92], [0.03, 4.23, 10.92], [3.02, 2.12, 11.28], [5.15, 6.37, 11.22], [1.81, 4.83, 12.12], [1.81, 7.9, 12.12], [4.74, 3.66, 12.81], [4.74, 0.59, 12.81], [2.17, 2.12, 13.62], [0.09, 6.37, 13.68], [2.93, 0.0, 13.98], [2.93, 4.24, 13.98], [5.77, 2.12, 14.29], [3.7, 6.37, 14.35], [1.13, 4.83, 15.16], [1.13, 7.9, 15.16], [4.06, 3.66, 15.84], [4.06, 0.59, 15.84], [0.76, 2.12, 16.66], [2.84, 6.37, 16.72], [0.0, 0.0, 17.02], [0.0, 4.24, 17.02], [3.03, 2.12, 17.32], [5.1, 6.37, 17.39], [1.81, 4.83, 18.2], [1.81, 7.9, 18.2], [4.74, 3.66, 18.88], [4.74, 0.59, 18.88], [2.23, 2.11, 19.88], [0.04, 6.35, 20.01], [2.95, 16.94, 20.02], [2.95, 4.27, 20.01], [5.76, 2.13, 20.41], [3.58, 6.38, 20.31], [1.28, 4.73, 21.39], [1.1, 8.09, 21.21], [4.24, 3.67, 21.85], [4.24, 0.57, 21.84], [0.64, 2.12, 22.82], [2.95, 6.52, 22.71], [0.03, 16.89, 23.19], [0.04, 4.33, 23.21], [2.9, 2.12, 22.93], [5.26, 6.33, 22.6], [2.29, 4.59, 24.12], [1.88, 8.09, 24.03], [5.12, 12.59, 7.11], [5.12, 8.62, 7.11], [2.28, 10.61, 7.57], [5.82, 14.85, 7.76], [3.1, 8.58, 7.97], [3.1, 12.63, 7.97], [0.06, 10.61, 8.06], [3.57, 14.85, 8.18], [1.27, 13.36, 9.13], [1.27, 16.34, 9.13], [4.01, 12.18, 9.84], [4.01, 9.03, 9.84], [0.77, 10.61, 10.52], [2.8, 14.85, 10.6], [0.03, 8.5, 10.92], [0.03, 12.72, 10.92], [3.02, 10.61, 11.28], [5.15, 14.85, 11.22], [1.81, 13.32, 12.12], [1.81, 16.39, 12.12], [4.74, 12.14, 12.81], [4.74, 9.07, 12.81], [2.17, 10.61, 13.62], [0.09, 14.85, 13.68], [2.93, 8.49, 13.98], [2.93, 12.73, 13.98], [5.77, 10.61, 14.29], [3.7, 14.85, 14.35], [1.13, 13.32, 15.16], [1.13, 16.39, 15.16], [4.06, 12.14, 15.84], [4.06, 9.07, 15.84], [0.76, 10.61, 16.66], [2.84, 14.85, 16.72], [0.0, 8.49, 17.02], [0.0, 12.73, 17.02], [3.03, 10.61, 17.32], [5.1, 14.85, 17.39], [1.81, 13.32, 18.2], [1.81, 16.39, 18.2], [4.74, 12.14, 18.88], [4.74, 9.07, 18.88], [2.18, 10.61, 19.79], [0.06, 14.86, 19.93], [2.91, 8.48, 19.97], [2.92, 12.73, 19.97], [5.75, 10.59, 20.37], [3.63, 14.83, 20.3], [1.12, 13.18, 21.23], [1.26, 16.43, 21.38], [4.0, 12.25, 21.9], [4.01, 8.98, 21.89], [0.43, 10.6, 22.77], [2.91, 14.65, 22.67], [5.82, 8.4, 23.14], [5.82, 12.8, 23.13], [2.72, 10.6, 22.96], [5.2, 14.88, 22.8], [1.87, 13.1, 24.1], [2.28, 16.52, 24.13], [5.76, 15.97, 46.69], [1.35, 1.83, 46.7], [2.03, 16.68, 46.03], [5.07, 2.53, 46.04], [4.36, 0.31, 45.63], [2.75, 14.45, 45.63], [5.68, 14.47, 43.89], [1.42, 0.33, 43.89], [2.09, 2.53, 43.29], [5.01, 16.68, 43.29], [4.35, 1.91, 42.69], [2.75, 16.05, 42.68], [5.67, 16.06, 41.08], [1.43, 1.92, 41.09], [2.09, 16.67, 40.46], [5.02, 2.53, 40.46], [4.37, 0.31, 39.83], [2.74, 14.45, 39.83], [5.67, 14.46, 38.23], [1.43, 0.31, 38.23], [2.09, 2.53, 37.61], [5.02, 16.68, 37.6], [4.37, 1.92, 36.98], [2.74, 16.06, 36.98], [5.67, 16.06, 35.38], [1.43, 1.92, 35.38], [2.09, 16.67, 34.75], [5.02, 2.53, 34.75], [4.37, 0.31, 34.12], [2.74, 14.45, 34.13], [5.67, 14.46, 32.53], [1.43, 0.31, 32.52], [2.09, 2.53, 31.9], [5.02, 16.68, 31.9], [4.37, 1.92, 31.28], [2.74, 16.06, 31.27], [5.66, 16.07, 29.67], [1.42, 1.91, 29.67], [2.08, 16.67, 29.04], [5.01, 2.54, 29.07], [4.34, 0.33, 28.45], [2.74, 14.46, 28.38], [5.71, 14.46, 26.73], [1.35, 0.29, 26.79], [2.11, 2.48, 26.35], [4.97, 16.65, 26.22], [4.3, 1.83, 25.6], [2.76, 16.07, 25.63], [5.76, 10.31, 46.69], [1.35, 13.14, 46.7], [2.03, 11.02, 46.03], [5.07, 13.85, 46.04], [4.36, 11.63, 45.63], [2.75, 8.8, 45.63], [5.68, 8.82, 43.89], [1.42, 11.64, 43.89], [2.09, 13.85, 43.29], [5.01, 11.02, 43.29], [4.35, 13.23, 42.69], [2.75, 10.4, 42.68], [5.67, 10.41, 41.08], [1.43, 13.23, 41.09], [2.09, 11.01, 40.46], [5.02, 13.84, 40.46], [4.37, 11.63, 39.83], [2.74, 8.8, 39.83], [5.67, 8.8, 38.23], [1.43, 11.63, 38.23], [2.09, 13.85, 37.61], [5.02, 11.02, 37.6], [4.37, 13.23, 36.98], [2.74, 10.41, 36.98], [5.67, 10.41, 35.38], [1.43, 13.23, 35.38], [2.09, 11.01, 34.75], [5.02, 13.84, 34.75], [4.37, 11.63, 34.12], [2.74, 8.8, 34.13], [5.67, 8.8, 32.53], [1.43, 11.63, 32.52], [2.09, 13.85, 31.9], [5.02, 11.02, 31.9], [4.37, 13.23, 31.28], [2.74, 10.41, 31.27], [5.7, 10.39, 29.68], [1.43, 13.24, 29.66], [2.1, 11.02, 29.07], [5.04, 13.86, 29.04], [4.39, 11.66, 28.49], [2.74, 8.77, 28.43], [5.72, 8.75, 26.8], [1.5, 11.62, 26.83], [2.17, 13.82, 26.19], [5.08, 10.99, 26.39], [4.39, 13.12, 25.65], [2.93, 10.34, 25.81], [5.76, 4.65, 46.69], [1.35, 7.48, 46.7], [2.03, 5.36, 46.03], [5.07, 8.19, 46.04], [4.36, 5.97, 45.63], [2.75, 3.14, 45.63], [5.68, 3.16, 43.89], [1.42, 5.98, 43.89], [2.09, 8.19, 43.29], [5.01, 5.37, 43.29], [4.35, 7.57, 42.69], [2.75, 4.74, 42.68], [5.67, 4.75, 41.08], [1.43, 7.57, 41.09], [2.09, 5.36, 40.46], [5.02, 8.19, 40.46], [4.37, 5.97, 39.83], [2.74, 3.14, 39.83], [5.67, 3.14, 38.23], [1.43, 5.97, 38.23], [2.09, 8.19, 37.61], [5.02, 5.36, 37.6], [4.37, 7.58, 36.98], [2.74, 4.75, 36.98], [5.67, 4.75, 35.38], [1.43, 7.57, 35.38], [2.09, 5.36, 34.75], [5.02, 8.19, 34.75], [4.37, 5.97, 34.12], [2.74, 3.14, 34.13], [5.67, 3.14, 32.53], [1.43, 5.97, 32.52], [2.09, 8.19, 31.9], [5.02, 5.36, 31.9], [4.37, 7.58, 31.28], [2.74, 4.75, 31.27], [5.66, 4.75, 29.66], [1.42, 7.56, 29.67], [2.08, 5.36, 29.04], [5.03, 8.18, 29.06], [4.34, 5.99, 28.42], [2.77, 3.16, 28.5], [5.67, 3.13, 26.71], [1.39, 5.95, 26.73], [2.18, 8.18, 26.26], [4.99, 5.31, 26.17], [4.4, 7.53, 25.55], [2.78, 4.59, 25.67]], "largest_force_eV_per_A": 0.033}, "notes_on_the_results": {"warnings": ["Alone, the slab of PtP₂ has states deep in its gap, as a face that isn't fully reconstructed does. Its bare levels, the dipole and the work may therefore be far from a real surface's, and so may the line-up where the crystals hardly bond."]}, "run_times": ["structure search with the learned potential PET-MAD and D3 (264 atoms): 524 s on 16 vCPUs (AMD EPYC).", "r²SCAN+rVV10 potentials and edges of a bulk crystal in our DFT code, 2 runs (12 to 20 atoms): 4 to 8 s each on 16 vCPUs (AMD EPYC).", "HSE06 band edges of a bulk crystal in our DFT code (20 atoms): 29 s on 60 vCPUs (AMD EPYC).", "HSE06 band edges of a bulk crystal in our DFT code (12 atoms): 7 s on 16 vCPUs (AMD EPYC).", "r²SCAN+rVV10 relaxation of a slab in our DFT code, 3 runs (120 to 264 atoms): 223 to 2,613 s each on 16 vCPUs (AMD EPYC, Intel Xeon).", "r²SCAN+rVV10 single point of a slab in our DFT code, 3 runs (120 to 264 atoms): 81 to 495 s each on 16 vCPUs (AMD EPYC, Intel Xeon)."]}